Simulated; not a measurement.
{"series": "Local modes of O_As(+1) across hosts", "what_changes": "the host", "about": "These values are gathered from the members' own records, and the series may have further members that aren't given here. A pair of members is compared in the methods that have both. The methods disagree on it if two put it in opposite orders, each by more than any stated margin, and it's otherwise too close to tell if one is within that margin. Signs are counted likewise. A percentage is null where the mean size is within the margin. Agreement between methods doesn't show that they're right.", "quantities": [{"quantity": "the harmonic wavenumber of the highest local vibrational mode of the defect's light atoms and their neighbours, in cm⁻¹", "methods_and_checks": ["Plane-wave PAW DFT in VASP, by finite displacements, in cells of 64 to 224 sites. Each method relaxes the defect itself, on one fixed lattice. A mode counts as local only outside the host's phonon bands, so a defect with none may still vibrate faster than one whose mode lies in a gap between them. Another method's value is for the mode that is highest in r²SCAN, though it may not be that method's own highest. It's r²SCAN's value times their ratio, which may be from a smaller cell or fewer k-points. A small v is a vacancy. For modes of heavier atoms, r²SCAN passed a check against 45 measured lines in semiconductors, with none in an oxide. It found no mode for one. Its harmonic values of the rest were 2.0% off on average and 9% at worst, and its changes between defects in one host were 8% off, with the right sign in 269 of the 270 that were over 3%. HSE06 was about 2% off, and PBEsol and RPBE 3 to 4% too low."], "members": [{"member": "In₀.₅Ga₀.₅As, with In and Ga in alternate (001) planes (the real alloy is mostly random)", "note": "In r²SCAN it lies 69% above the host's phonon bands. The light atom with the largest share is O (91%), which is nearest to Ga at 1.94 Å and In at 2.22 Å.", "r²SCAN": 452.0, "HSE06": 451.0, "PBEsol": 438.0, "RPBE": 424.0}, {"member": "zinc-blende AlAs", "note": "In r²SCAN it lies 14% above the host's phonon bands. The light atom with the largest share is O (71%), which is nearest to Al at 1.94 Å and Al at 1.94 Å. Its form may be metastable in r²SCAN.", "r²SCAN": 458.0, "HSE06": 455.0, "PBEsol": 456.0, "RPBE": 451.0}, {"member": "zinc-blende GaAs", "note": "In r²SCAN it lies 38% above the host's phonon bands. The light atom with the largest share is O (92%), which is nearest to Ga at 2.02 Å and Ga at 2.02 Å.", "r²SCAN": 394.0, "HSE06": 394.0, "PBEsol": 381.0, "RPBE": 374.0}], "agreement": {"margin": 10.0, "all methods": {"on_each_member's_sign": {"agree": 3, "disagree": 0}, "on_each_pair's_order": {"agree": 2, "disagree": 0, "too_close_to_tell": 1}}, "HSE06 against r²SCAN": {"on_each_member's_sign": {"agree": 3, "disagree": 0}, "on_each_pair's_order": {"agree": 2, "disagree": 0, "too_close_to_tell": 1}, "mean_difference": -1.33, "mean_absolute_difference_as_percent_of_the_mean_size": 0.3, "mean_absolute_difference_in_changes_between_members_as_percent_of_their_mean_size": 4.7}, "PBEsol against r²SCAN": {"on_each_member's_sign": {"agree": 3, "disagree": 0}, "on_each_pair's_order": {"agree": 2, "disagree": 0, "too_close_to_tell": 1}, "mean_difference": -9.67, "mean_absolute_difference_as_percent_of_the_mean_size": 2.2, "mean_absolute_difference_in_changes_between_members_as_percent_of_their_mean_size": 18.8}, "RPBE against r²SCAN": {"on_each_member's_sign": {"agree": 3, "disagree": 0}, "on_each_pair's_order": {"agree": 2, "disagree": 0, "too_close_to_tell": 1}, "mean_difference": -18.3, "mean_absolute_difference_as_percent_of_the_mean_size": 4.2, "mean_absolute_difference_in_changes_between_members_as_percent_of_their_mean_size": 32.8}}}]}